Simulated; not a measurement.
{"material": "F-43m YNiSb(110) on F-43m GaAs(110)", "family": "junctions of semiconductors and insulators", "design": {"substrate": "GaAs", "film": "YNiSb", "fit": 1}, "method": "One abrupt interface between two stoichiometric slabs in vacuum, at 0 K, with the film strained to the substrate. Indices are on the axes of each space group's standard setting. Each crystal was relaxed beforehand in r²SCAN+rVV10 in VASP. The learned potential PET-MAD ranked its faces and endings, and with D3 chose the arrangement, and but for magnetic metals and some other magnets set the film's thinning and inner displacements and each slab's far face, which DFT holds as they are. r²SCAN+rVV10 in our DFT code (PAW, 480 eV, dipole correction) relaxed up to 6 Å on each side of the interface, and the same atoms of each slab alone, for up to three pairs of endings. The values are those of the pair with the highest work of separation less the cost of its two cuts, which is the potential's less what the bare slabs gain in DFT. Band edges are those of the unstrained bulk crystals in HSE06, plus any spin–orbit shift from r²SCAN in VASP, lined up by the atoms' potentials in each slab's middle, and followed to the interface along any field there.", "check_against_measurements": {"summary": "The valence offsets were compared with published measurements on 103 pairs, whatever face was measured, and the conduction offsets on 40, many of them derived from measured gaps. They were 0.91 and 0.93 eV off (root mean square). Half of the valence offsets were within 0.38 eV, but 19 missed by over 1 eV, and the worst by 3.9 eV. Sorted afterwards, those with a face that is said to be made neutral by a partly filled plane, or with a warning of a field, did no better than predicting no change, and those with a gap of over 6 eV were about 1.2 eV off. The work and the dipole are unchecked. About a fifth of the library was added after this comparison: most of its magnets, ordered alloys and semimetals, every crystal of over 24 atoms, and those with Pr, Nd or a noble gas.", "properties": {"valence offset": {"bar": "missed, with a mean error in a change of 0.92 eV, against a bar of 0.35 and 1.76 for predicting no change", "least_change_taken_as_resolved": "0.95 eV"}, "conduction offset": {"bar": "missed, with a mean error in a change of 0.70 eV, against a bar of 0.35 and 1.42 for predicting no change", "least_change_taken_as_resolved": "0.95 eV"}}}, "known_limit": "Our DFT code often warns that a k-mesh, which is shifted off Γ, lacks the crystal's symmetry. For 107 bulk crystals with that warning, the HSE06 gaps were within 0.1 eV of VASP's. Its effect on the slabs is untested.", "warnings": ["Nothing tests how far the two crystals would react in time, or whether this interface could be grown. Other faces, endings or oxygen contents can give very different values."], "substrate": {"formula": "GaAs", "space_group": "F-43m", "lattice_lengths_A": [5.65, 5.65, 5.65], "face": "(110)", "cells_in_the_ending": 1, "outer_planes_before_relaxing": "GaAs, GaAs at 2.0 Å", "on_the_relaxed_bare_face": "each element's outermost atom lies at a depth of 0.0 Å for As and 0.7 Å for Ga", "hse06_gap_eV": 1.31, "r2scan_rvv10_gap_without_spin_orbit_coupling_eV": 1.02, "spin_orbit_coupling_included": true, "bare_ionisation_energy_eV": 5.17, "bare_electron_affinity_eV": 3.86}, "film": {"formula": "YNiSb", "space_group": "F-43m", "lattice_lengths_A": [6.312, 6.312, 6.312], "face": "(110)", "cells_in_the_ending": 1, "outer_planes_before_relaxing": "YNiSb, YNiSb at 2.2 Å", "on_the_relaxed_bare_face": "each element's outermost atom lies at a depth of 0.0 Å for Sb, 0.1 Å for Y and 0.3 Å for Ni", "note": "The lattice lengths are the unstrained crystal's, and the bare levels the strained film's.", "hse06_gap_eV": 0.4, "r2scan_rvv10_gap_without_spin_orbit_coupling_eV": 0.4, "spin_orbit_coupling_included": true, "bare_ionisation_energy_eV": 3.91, "bare_electron_affinity_eV": 3.51}, "fit": "3 cells of YNiSb(110) on 4 of GaAs(110), with [1-1-2] along [1-10], in 90.3 Å² and 186 atoms; the film is strained by +3.4% and +3.4% in the plane and −2.0% along its normal", "values": {"valence_offset_eV": 0.27, "conduction_offset_eV": -0.63, "work_of_separation_J_per_m2": 1.35, "shortest_distance_across_A": 2.39, "interface_dipole_eV": -0.99, "alignment": "straddling (type I), with the lower conduction edge in YNiSb and the higher valence edge in YNiSb"}, "standard_errors": {}, "definitions": {"valence_offset_eV": "The film's valence edge less the substrate's.", "conduction_offset_eV": "The film's conduction edge less the substrate's.", "work_of_separation_J_per_m2": "The energy to part the interface into two relaxed slabs, with the film still strained.", "shortest_distance_across_A": "The shortest distance between an atom of the substrate and one of the film.", "interface_dipole_eV": "How far joining raises the film's levels against the substrate's, from where a common vacuum level puts them."}, "search": ["the learned potential PET-MAD, with D3's dispersion, relaxed 32 placings, and has a work of separation of 1.33 J/m² for this one", "GaAs ends, before relaxing and in one cell of its face, in GaAs, GaAs at 2.0 Å", "YNiSb ends, before relaxing and in one cell of its face, in YNiSb, YNiSb at 2.2 Å"], "other_endings": [], "bonding": "shortest distance across 2.39 Å (Ni–Ga, the film's atom first); contacts within 1.17 times their covalent radii and 0.7 Å of both atoms' shortest: Ni–Ga 2.2 per nm² at 2.39–2.40 Å, Ni–As 2.2 per nm² at 2.42–2.44 Å, Sb–As 1.1 per nm² at 2.75 Å, Y–As 4.4 per nm² at 2.76–3.11 Å, Sb–Ga 3.3 per nm² at 2.78–3.00 Å, Y–Ga 3.3 per nm² at 2.98–3.09 Å", "structure": {"cell_A": [[7.99, 0.0, 0.0], [0.0, 11.299, 0.0], [0.0, 0.0, 57.6]], "symbols": "Ga As Ga As Ga As Ga As Ga As Ga As Ga As Ga As Ga As Ga As Ga As Ga As Ga As Ga As Ga As Ga As Ga As Ga As Ga As Ga As Ga As Ga As Ga As Ga As Ga As Ga As Ga As Ga As Ga As Ga As Ga As Ga As Ga As Ga As Ga As Ga As Ga As Ga As Ga As Ga As Ga As Ga As Ga As Ga As Ga As Ga As Ga As Ga As Y Ni Sb Y Ni Sb Y Ni Sb Y Ni Sb Y Ni Sb Y Ni Sb Y Ni Sb Y Ni Sb Y Ni Sb Y Ni Sb Y Ni Sb Y Ni Sb Y Ni Sb Y Ni Sb Y Ni Sb Y Ni Sb Y Ni Sb Y Ni Sb Y Ni Sb Y Ni Sb Y Ni Sb Y Ni Sb Y Ni Sb Y Ni Sb Y Ni Sb Y Ni Sb Y Ni Sb Y Ni Sb Y Ni Sb Y Ni Sb", "substrate_atoms": 96, "positions_from_the_learned_potential_A": [[1.99, 2.42, 7.43], [7.98, 1.23, 6.76], [7.99, 0.01, 8.91], [1.99, 4.25, 9.01], [2.0, 2.81, 11.01], [7.99, 1.39, 10.98], [0.0, 0.0, 12.99], [2.0, 4.24, 12.99], [2.0, 2.82, 14.99], [0.0, 1.41, 14.99], [0.0, 0.0, 16.99], [2.0, 4.24, 16.99], [2.0, 2.82, 18.99], [0.0, 1.41, 18.99], [0.0, 0.0, 20.98], [2.0, 4.24, 20.98], [2.0, 2.82, 22.98], [0.0, 1.41, 22.98], [0.03, 0.01, 24.96], [2.02, 4.29, 24.96], [2.08, 2.99, 27.0], [0.13, 1.51, 26.93], [0.26, 11.26, 28.73], [2.08, 4.29, 29.1], [1.99, 8.07, 7.43], [7.98, 6.88, 6.76], [7.99, 5.66, 8.91], [1.99, 9.9, 9.01], [2.0, 8.46, 11.01], [7.99, 7.04, 10.98], [0.0, 5.65, 12.99], [2.0, 9.89, 12.99], [2.0, 8.47, 14.99], [0.0, 7.06, 14.99], [0.0, 5.65, 16.99], [2.0, 9.89, 16.99], [2.0, 8.47, 18.99], [0.0, 7.06, 18.99], [0.0, 5.65, 20.98], [2.0, 9.89, 20.98], [2.0, 8.47, 22.98], [0.0, 7.06, 22.98], [7.93, 5.59, 24.94], [2.01, 9.89, 24.96], [1.97, 8.33, 26.82], [7.91, 7.05, 26.86], [7.81, 6.1, 29.09], [1.85, 9.36, 28.95], [5.99, 2.42, 7.43], [3.99, 1.23, 6.76], [3.99, 0.01, 8.91], [5.99, 4.25, 9.01], [5.99, 2.81, 11.01], [3.99, 1.39, 10.98], [3.99, 0.0, 12.99], [5.99, 4.24, 12.99], [5.99, 2.82, 14.99], [3.99, 1.41, 14.99], [3.99, 0.0, 16.99], [5.99, 4.24, 16.99], [5.99, 2.82, 18.99], [3.99, 1.41, 18.99], [3.99, 0.0, 20.98], [5.99, 4.24, 20.98], [5.99, 2.82, 22.98], [3.99, 1.41, 22.98], [3.98, 0.03, 25.01], [5.97, 4.14, 25.03], [5.99, 2.69, 27.05], [3.9, 1.37, 27.14], [3.6, 11.05, 29.07], [6.04, 4.2, 29.0], [5.99, 8.07, 7.43], [3.99, 6.88, 6.76], [3.99, 5.66, 8.91], [5.99, 9.9, 9.01], [5.99, 8.46, 11.01], [3.99, 7.04, 10.98], [3.99, 5.65, 12.99], [5.99, 9.89, 12.99], [5.99, 8.47, 14.99], [3.99, 7.06, 14.99], [3.99, 5.65, 16.99], [5.99, 9.89, 16.99], [5.99, 8.47, 18.99], [3.99, 7.06, 18.99], [3.99, 5.65, 20.98], [5.99, 9.89, 20.98], [5.99, 8.47, 22.98], [3.99, 7.06, 22.98], [4.05, 5.64, 24.96], [5.99, 9.95, 24.96], [5.98, 8.56, 26.95], [4.05, 7.07, 26.94], [4.14, 5.81, 29.03], [5.99, 10.2, 28.82], [3.2, 9.68, 50.77], [0.5, 10.59, 50.59], [0.6, 7.84, 50.84], [7.17, 9.66, 48.6], [4.53, 10.61, 48.61], [1.88, 0.27, 48.61], [3.19, 9.66, 46.41], [0.56, 10.63, 46.41], [0.55, 7.79, 46.41], [7.19, 9.66, 44.22], [4.56, 10.63, 44.22], [1.88, 0.26, 44.22], [3.19, 9.66, 42.04], [0.56, 10.63, 42.04], [0.55, 7.79, 42.04], [7.19, 9.66, 39.85], [4.56, 10.63, 39.85], [1.88, 0.26, 39.85], [3.19, 9.66, 37.66], [0.56, 10.63, 37.66], [0.55, 7.79, 37.66], [7.18, 9.7, 35.45], [4.53, 10.61, 35.4], [1.9, 0.21, 35.46], [3.21, 9.69, 33.12], [0.59, 10.63, 33.23], [0.56, 7.77, 33.39], [7.58, 9.34, 30.95], [4.93, 10.44, 30.97], [1.64, 0.67, 31.07], [5.87, 5.91, 50.77], [3.16, 6.83, 50.59], [3.26, 4.07, 50.84], [1.85, 5.89, 48.6], [7.2, 6.85, 48.61], [4.55, 7.8, 48.61], [5.85, 5.9, 46.41], [3.22, 6.86, 46.41], [3.21, 4.03, 46.41], [1.86, 5.9, 44.22], [7.22, 6.86, 44.22], [4.54, 7.79, 44.22], [5.85, 5.9, 42.04], [3.22, 6.86, 42.04], [3.21, 4.03, 42.04], [1.86, 5.9, 39.85], [7.22, 6.86, 39.85], [4.54, 7.79, 39.85], [5.85, 5.9, 37.66], [3.22, 6.86, 37.66], [3.21, 4.03, 37.66], [1.87, 5.88, 35.51], [7.23, 6.91, 35.54], [4.52, 7.85, 35.5], [5.78, 5.86, 33.47], [3.25, 6.94, 33.37], [3.16, 3.98, 33.28], [1.92, 6.07, 31.2], [7.25, 6.69, 31.33], [4.74, 7.64, 31.16], [0.54, 2.14, 50.77], [5.83, 3.06, 50.59], [5.93, 0.3, 50.84], [4.51, 2.12, 48.6], [1.87, 3.08, 48.61], [7.21, 4.03, 48.61], [0.53, 2.13, 46.41], [5.89, 3.09, 46.41], [5.87, 0.26, 46.41], [4.52, 2.13, 44.22], [1.89, 3.09, 44.22], [7.21, 4.03, 44.22], [0.53, 2.13, 42.04], [5.89, 3.09, 42.04], [5.87, 0.26, 42.04], [4.52, 2.13, 39.85], [1.89, 3.09, 39.85], [7.21, 4.03, 39.85], [0.53, 2.13, 37.66], [5.89, 3.09, 37.66], [5.87, 0.26, 37.66], [4.51, 2.09, 35.46], [1.92, 3.09, 35.51], [7.18, 4.01, 35.52], [0.45, 2.09, 33.46], [5.73, 3.0, 33.17], [5.85, 0.21, 33.12], [4.43, 2.28, 30.85], [1.75, 3.22, 31.23], [7.28, 4.09, 31.44]], "relaxed_positions_A": [[1.99, 2.42, 7.43], [7.98, 1.23, 6.76], [7.99, 0.01, 8.91], [1.99, 4.25, 9.01], [2.0, 2.81, 11.01], [7.99, 1.39, 10.98], [0.0, 0.0, 12.99], [2.0, 4.24, 12.99], [2.0, 2.82, 14.99], [0.0, 1.41, 14.99], [0.0, 0.0, 16.99], [2.0, 4.24, 16.99], [2.0, 2.82, 18.99], [0.0, 1.41, 18.99], [0.0, 0.0, 20.98], [2.0, 4.24, 20.98], [2.0, 2.82, 22.98], [0.0, 1.41, 22.98], [0.03, 0.02, 24.98], [2.01, 4.3, 24.95], [2.07, 3.01, 27.0], [0.12, 1.52, 26.94], [0.29, 11.29, 28.77], [2.05, 4.29, 29.11], [1.99, 8.07, 7.43], [7.98, 6.88, 6.76], [7.99, 5.66, 8.91], [1.99, 9.9, 9.01], [2.0, 8.46, 11.01], [7.99, 7.04, 10.98], [0.0, 5.65, 12.99], [2.0, 9.89, 12.99], [2.0, 8.47, 14.99], [0.0, 7.06, 14.99], [0.0, 5.65, 16.99], [2.0, 9.89, 16.99], [2.0, 8.47, 18.99], [0.0, 7.06, 18.99], [0.0, 5.65, 20.98], [2.0, 9.89, 20.98], [2.0, 8.47, 22.98], [0.0, 7.06, 22.98], [7.93, 5.59, 24.94], [2.01, 9.88, 24.96], [1.96, 8.31, 26.82], [7.9, 7.03, 26.87], [7.83, 6.08, 29.11], [1.85, 9.36, 28.94], [5.99, 2.42, 7.43], [3.99, 1.23, 6.76], [3.99, 0.01, 8.91], [5.99, 4.25, 9.01], [5.99, 2.81, 11.01], [3.99, 1.39, 10.98], [3.99, 0.0, 12.99], [5.99, 4.24, 12.99], [5.99, 2.82, 14.99], [3.99, 1.41, 14.99], [3.99, 0.0, 16.99], [5.99, 4.24, 16.99], [5.99, 2.82, 18.99], [3.99, 1.41, 18.99], [3.99, 0.0, 20.98], [5.99, 4.24, 20.98], [5.99, 2.82, 22.98], [3.99, 1.41, 22.98], [3.98, 0.02, 25.01], [5.97, 4.14, 25.02], [5.98, 2.71, 27.06], [3.9, 1.39, 27.11], [3.6, 11.07, 29.02], [6.03, 4.2, 29.04], [5.99, 8.07, 7.43], [3.99, 6.88, 6.76], [3.99, 5.66, 8.91], [5.99, 9.9, 9.01], [5.99, 8.46, 11.01], [3.99, 7.04, 10.98], [3.99, 5.65, 12.99], [5.99, 9.89, 12.99], [5.99, 8.47, 14.99], [3.99, 7.06, 14.99], [3.99, 5.65, 16.99], [5.99, 9.89, 16.99], [5.99, 8.47, 18.99], [3.99, 7.06, 18.99], [3.99, 5.65, 20.98], [5.99, 9.89, 20.98], [5.99, 8.47, 22.98], [3.99, 7.06, 22.98], [4.05, 5.64, 24.96], [6.0, 9.94, 24.97], [5.99, 8.56, 26.99], [4.05, 7.05, 26.94], [4.11, 5.8, 29.04], [5.99, 10.25, 28.82], [3.2, 9.67, 50.79], [0.49, 10.59, 50.62], [0.59, 7.83, 50.86], [7.17, 9.65, 48.62], [4.53, 10.61, 48.63], [1.88, 0.26, 48.64], [3.18, 9.66, 46.44], [0.55, 10.62, 46.44], [0.54, 7.78, 46.43], [7.18, 9.66, 44.25], [4.55, 10.62, 44.25], [1.87, 0.25, 44.25], [3.18, 9.66, 42.06], [0.55, 10.62, 42.06], [0.54, 7.78, 42.06], [7.18, 9.66, 39.87], [4.55, 10.62, 39.87], [1.87, 0.25, 39.87], [3.18, 9.66, 37.69], [0.55, 10.62, 37.69], [0.54, 7.78, 37.69], [7.17, 9.69, 35.47], [4.53, 10.6, 35.44], [1.89, 0.21, 35.49], [3.21, 9.67, 33.16], [0.58, 10.63, 33.25], [0.56, 7.77, 33.41], [7.54, 9.34, 30.96], [4.85, 10.46, 30.98], [1.64, 0.66, 31.11], [5.86, 5.9, 50.79], [3.16, 6.82, 50.62], [3.26, 4.06, 50.86], [1.84, 5.88, 48.62], [7.19, 6.84, 48.63], [4.54, 7.79, 48.64], [5.85, 5.89, 46.44], [3.22, 6.85, 46.44], [3.2, 4.02, 46.43], [1.85, 5.89, 44.25], [7.21, 6.85, 44.25], [4.53, 7.78, 44.25], [5.85, 5.89, 42.06], [3.22, 6.85, 42.06], [3.2, 4.02, 42.06], [1.85, 5.89, 39.87], [7.21, 6.85, 39.87], [4.53, 7.78, 39.87], [5.85, 5.89, 37.69], [3.22, 6.85, 37.69], [3.2, 4.02, 37.69], [1.88, 5.88, 35.53], [7.23, 6.88, 35.57], [4.52, 7.84, 35.52], [5.77, 5.86, 33.49], [3.25, 6.92, 33.39], [3.16, 3.99, 33.32], [1.94, 6.06, 31.22], [7.27, 6.69, 31.36], [4.74, 7.64, 31.18], [0.53, 2.13, 50.79], [5.82, 3.05, 50.62], [5.92, 0.29, 50.86], [4.5, 2.11, 48.62], [1.86, 3.07, 48.63], [7.2, 4.02, 48.64], [0.52, 2.12, 46.44], [5.88, 3.09, 46.44], [5.87, 0.25, 46.43], [4.51, 2.12, 44.25], [1.88, 3.09, 44.25], [7.2, 4.02, 44.25], [0.52, 2.12, 42.06], [5.88, 3.09, 42.06], [5.87, 0.25, 42.06], [4.51, 2.12, 39.87], [1.88, 3.09, 39.87], [7.2, 4.02, 39.87], [0.52, 2.12, 37.69], [5.88, 3.09, 37.69], [5.87, 0.25, 37.69], [4.51, 2.09, 35.48], [1.91, 3.08, 35.54], [7.18, 4.01, 35.55], [0.45, 2.09, 33.48], [5.77, 3.02, 33.24], [5.85, 0.22, 33.13], [4.45, 2.29, 30.91], [1.76, 3.22, 31.26], [7.3, 4.1, 31.48]], "largest_force_eV_per_A": 0.01}, "notes_on_the_results": {"warnings": ["In the slab of YNiSb, the elements' potentials have shifted from the bulk's by amounts that differ by 0.35 eV, and their mean places its edges."]}, "run_times": ["structure search with the learned potential PET-MAD and D3 (186 atoms): 390 s on 16 vCPUs (AMD EPYC).", "r²SCAN+rVV10 potentials and edges of a bulk crystal in our DFT code, 2 runs (2 to 3 atoms): 7 to 9 s each on 16 vCPUs (Intel Xeon).", "HSE06 band edges of a bulk crystal in our DFT code, 2 runs (2 to 3 atoms): 7 to 11 s each on 16 vCPUs (AMD EPYC, Intel Xeon).", "r²SCAN+rVV10 relaxation of a slab in our DFT code, 3 runs (90 to 186 atoms): 76 to 796 s each on 16 vCPUs (AMD EPYC).", "r²SCAN+rVV10 single point of a slab in our DFT code, 3 runs (90 to 186 atoms): 126 to 914 s each on 16 vCPUs (AMD EPYC)."]}